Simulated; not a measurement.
{"formula": "HgSO4·3H2O", "space_group": "Cc", "property": "effective masses", "method": {"name": "r²SCAN+rVV10 without spin–orbit coupling or phonons, as the bare bands' conductivity masses, averaged over each edge's carriers at 300 K", "program": "The DFT code and BoltzTraP2 26.3.1", "known_error": "We have no test on bands as narrow as its holes', whose masses depend strongly on the functional, and whose real carriers often hop as small polarons, while in our tests the electrons' masses of 12 semiconductors were 8% off HSE06's."}, "notes": ["A carrier's mass is the harmonic mean over directions.", "The distance to the next band is the least at one k-point, among the states within 0.1 eV of the edge.", "A density-of-states mass gives the effective density of states at 300 K, and can lie under the conductivity mass where a band isn't parabolic.", "Spin–orbit coupling on its heavy atoms can change the masses markedly.", "Coordinates of k are in the reciprocal axes of the conventional cell.", "The remaining notes are on the crystal's structure and ground state.", "The gap in r²SCAN+rVV10 is typically 20 to 30% too narrow, by our tests."], "values": {"electron_mass_mₑ": 0.66, "electron_masses_by_direction_mₑ": {"at 14° from [101]": 0.64, "along b": 0.66, "at 2° from [10−1]": 0.69}, "electron_density_of_states_mass_mₑ": 0.65, "effective_density_of_conduction_states_at_300_K_per_cm3": 1.3e+19, "conduction_bottom_at": "Γ", "distance_to_the_next_conduction_band_eV": 0.85, "hole_mass_mₑ": 3.6, "hole_masses_by_direction_mₑ": {"at 11° from [10−1]": 3.2, "along b": 3.4, "at 5° from [101]": 4.7}, "hole_density_of_states_mass_mₑ": 3.0, "effective_density_of_valence_states_at_300_K_per_cm3": 1.3e+20, "valence_top_at": "zone-boundary point k = (0, 1, 0)", "distance_to_the_next_valence_band_eV": 0.05}, "structure": {"cell": {"a": 5.803, "b": 13.212, "c": 7.695, "beta": 92.92}, "sites": [["Hg", "4a", 0, 0.1227, 0], ["H", "4a", 0.0495, 0.3321, 0.5304], ["H", "4a", 0.1088, 0.1096, 0.3664], ["H", "4a", 0.1674, 0.3037, 0.7158], ["H", "4a", 0.2475, 0.1982, 0.2836], ["H", "4a", 0.3943, 0.0788, 0.7879], ["H", "4a", 0.4151, 0.0209, 0.9692], ["S", "4a", 0.2334, 0.3764, 0.0706], ["O", "4a", 0.0255, 0.4376, 0.1003], ["O", "4a", 0.1841, 0.2965, 0.9398], ["O", "4a", 0.1824, 0.2979, 0.5892], ["O", "4a", 0.2064, 0.1266, 0.2698], ["O", "4a", 0.3093, 0.3268, 0.2374], ["O", "4a", 0.3589, 0.0846, 0.912], ["O", "4a", 0.4201, 0.4428, 0.0096]], "relaxed_in": "r²SCAN+rVV10", "starting_structure": "a guess, made by putting other elements into another crystal's structure, and relaxing or resizing it with learned potentials"}, "ground_state": {"method": "r²SCAN+rVV10", "program": "dft", "energy_above_hull_meV_per_atom": 5, "magnetic_order": "none"}, "run_times": {"this_property": ["r²SCAN+rVV10 single point with band energies, 5 runs (30 atoms, 45 k-points): from 19 s (bands at 64 k-points) to 40 s (bands at 273 k-points) on 16 vCPUs (Intel Xeon), summing to 2.5 min.", "BoltzTraP2, band interpolation and Boltzmann transport (30 atoms, 6 bands, 440 irreducible k-points): 8 s on 4 vCPUs (AMD EPYC).", "Together these used 41 vCPU-minutes."]}}